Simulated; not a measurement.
{"formula": "Rb6MnTe4", "space_group": "P6_3mc", "property": "Bader charges", "method": {"name": "r²SCAN+rVV10, with Bader's analysis of the density", "program": "our DFT code", "known_error": "In our tests on over 100 crystals, our DFT code's and VASP's mean charges of an element differed by 0.01 e in the median, and by about 0.3 e at most, in perchlorates, where our DFT code's match a calculation with all the electrons."}, "notes": ["A Bader charge is not an oxidation state: in a salt it's usually smaller, and in an alloy it also counts how the atoms share the space.", "Our own script averages the atoms' charges, and gives any maximum of the density on a bond between two like atoms of a non-metal or metalloid to those atoms.", "The values leave out spin–orbit coupling.", "The remaining notes are on the crystal's structure and ground state.", "Without a U, the gap in r²SCAN+rVV10 of a compound with moments on an open d shell can be several times too narrow.", "r²SCAN+rVV10 can choose the wrong magnetic order, or give one to a crystal that really has none."], "structure": {"cell": {"a": 11.306, "c": 8.576}, "sites": [["Rb", "6c", 0.1478, 0.8522, 0], ["Rb", "6c", 0.4762, 0.5238, 0.3104], ["Mn", "2b", "1/3", "2/3", 0.6935], ["Te", "2b", "1/3", "2/3", 0.0185], ["Te", "6c", 0.1975, 0.8025, 0.5946]], "relaxed_in": "r²SCAN+rVV10", "starting_structure": "a guess, made by putting other elements into another crystal's structure, and relaxing or resizing it with learned potentials"}, "values": {"mean_charges_e": {"Rb": 0.76, "Mn": 0.92, "Te": -1.38}, "mean_basin_volumes_Å3": {"Rb": 31.4, "Mn": 17.3, "Te": 60.7}}, "ground_state": {"method": "r²SCAN+rVV10", "program": "our DFT code", "energy_above_hull_meV_per_atom": 0, "magnetic_order": "antiferromagnetic"}, "notes_on_the_results": {"notes": ["The basins leave out 6% of the cell, where the density is under 0.001 electrons per bohr³.", "The remaining notes are on the crystal's structure and ground state.", "The spins lie 7.8 Å or more apart and hardly couple, so they would be paramagnetic at all but the lowest temperatures."]}, "run_times": {"this_property": ["Our DFT code, r²SCAN+rVV10 single point with Bader charges (22 atoms, 80 k-points, spin-polarised): 1.9 min on 16 vCPUs (Intel Xeon)."]}}